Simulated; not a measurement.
{"series": "Thermal ALD on MnP-type RhSi(011) with SiH3N(CH3)2", "what_changes": "the metal's precursor", "about": "These values are gathered from the members' own records, and the series may have further members that aren't given here. A pair of members is compared in the methods that have both. The methods disagree on it if two put it in opposite orders, each by more than any stated margin, and it's otherwise too close to tell if one is within that margin. Signs are counted likewise. A percentage is null where the mean size is within the margin. Agreement between methods doesn't show that they're right.", "quantities": [{"quantity": "the lowest temperature at which the film grows, limited or not, in K"}, {"quantity": "the lowest temperature at which the precursor by itself goes on depositing its metal, or a carbide, nitride, oxide or phosphide of it, in K", "methods_and_checks": ["Our own mean-field simulations of thermal ALD on one face of the film, every 25 °C from 50 to 650 °C, with rate constants from plane-wave DFT: rev-vdW-DF2's structures and vibrations, and each functional's single points. Doses are 10 Pa of the precursor for 2 s and 100 Pa of each co-reactant for 10 s. optB88-vdW is close kin to rev-vdW-DF2, and RPBE has no dispersion, which can give a molecule a false barrier to landing. The model has only the film's own surface and buries free carbon only where a quantity says so, so it can miss the decomposition that ends a real window. It assumes that by-products never return, so that an uphill cycle can run, that a dose of Si or B limits itself, and that just one layer of a compound film can react in a cycle, and mixes freely. It also assumes that H and a co-reactant's own species don't crowd the precursor's, though in DFT's layers they do. Many windows rest on that, so a note gives rev-vdW-DF2's value with shared crowding where it differs. Each cycle has its own list of steps, whose choice can change a carbon-bearing precursor's growth hundreds of times, and decide whether there is any. A full layer can jam, since a step's products need their whole size in it, which can give a false lack of growth. Growth can be very sensitive to those sizes: making one residue 7% smaller cut one cycle's a hundredfold, and giving fragments that differ only in H their own sizes, in place of one, moved some onsets by over 200 K, in several functionals alike. Growth counts as the film's where it's near its composition, the precursor doesn't go on depositing with its residues, and no one foreign solid stays favoured, with over one atom a nm² of its foreign elements on the face, through all the doses (in unlimited growth, the precursor's) of the last cycle, or of most of the last ones where they swing. One usually is after some dose, so a real film may be impure. Growth doesn't count as self-limited where a longer dose of the precursor, or of a co-reactant with Al or Zn, was found to raise the deposit steeply, to several layers. All four functionals put every checked deposition from a halide, a carbonyl or RuO4 too far uphill, by about half of its enthalpy's mean size, so a lack of growth, or etching, may be false even where they agree. This model missed our pass mark against published processes (70% of each outcome right, and temperatures within 50 K, better than guessing their median and 75% in order). So did an earlier version, whose cases guided its changes. It ran at its own doses, on flat faces, and is fitted to no case, but wasn't built blind to any. Growth counted, self-limited or not, at any temperature that the paper tried, unless one foreign solid stayed favoured. The figures are rev-vdW-DF2's. Its new cases are too few for a pass. Of 6 processes that grew the metal, it grew it in 3, but all of those are just old cases with one more dose. In 6 that grew an oxide or a nitride, it grew no metal, but nothing else either. For 7 precursors, its temperatures of decomposition were a mean 219 K from the published ones (42% of the absolute temperature; +162 K with its sign), or 120 K (23%; +40 K) if their carbon can become graphite, against 85 K for guessing their median. Many of the published ones are only upper bounds, and one is disputed. On the old cases, which are no test of the changes, it grew the metal in 19 of the 24 that did (RPBE in 4, and rev-vdW-DF2 in 2 if every adsorbate crowds every other), and wrongly in 3 of the 11 that didn't. It was off by 78 K (16%; +58 K) in 18 lowest reported temperatures of growth, against 47 K for guessing, and by 267 K (50%; +255 K) in 8 of decomposition, or 126 K (24%; +37 K) with graphite, against 86 K. Temperatures outside 50 to 650 °C count as those ends, and without graphite 9 of the 15 precursors didn't decompose below 650 °C. Most of the processes that grew the metal burn the ligands of Ru, Rh or Ir, and none confirms the model's growth from a chloride, or of a silicide or an aluminide. The model also missed our pass mark on published processes for Co, Cu, Ni, Pt, W and four nitrides, with no silicide or aluminide among them. They were listed beforehand, but the model was then changed after runs on closely related cycles, and a few weren't calculated. In rev-vdW-DF2 it grew the metal in 13 of 15 that did (7 if every adsorbate crowds every other, and 4 in RPBE), though two of those were only a Cu precursor's own decomposition. The count stayed at 13 until more of nitrogen's steps were added, which made it 14, but that came after these results had been seen, so the gain is no test. It grew the metal in just 2 of 12 more that had been set aside as poorer tests. It grew a conducting nitride in 2 of 10 that did, and only from 450 °C. Of 28 that gave an oxide, another nitride or nothing, it wrongly grew the conductor in 11 (4 with that crowding), and nothing in 14. With O₂ or O₃ as the only co-reactant, all 12 processes of Co, Cu, Ni and W really gave oxides, but it gave the metal in 7. It was off by a mean 122 K (23% of the absolute temperature; +89 K with its sign) in 11 lowest reported temperatures of growth, most of all on the nitrides, against 79 K for guessing their median. In 11 temperatures of decomposition, many only bounds and none on Cu or Ni, it was off by 264 K (51%; +264 K), or 135 K (26%; +84 K) with graphite, against 66 K. Those figures count as 650 °C the 2 that didn't grow below that, and the 7 that didn't decompose (1 with graphite)."], "members": [{"member": "Rh(C2H4)2Cp", "note": "No temperature can be given in rev-vdW-DF2, r²SCAN+rVV10, optB88-vdW and RPBE. The precursor's carbon has no sink in the model's main runs, so any that stays shuts the face, and limits the growth by assumption. A lack of deposition by the precursor alone, or a window's upper end, is therefore no sign that it's stable. In the other limit, if its carbon can also become graphite with no barrier, which may be too easy, the precursor alone first goes on depositing at 600 °C in rev-vdW-DF2. Only bare C atoms and chains become graphite, so any other fragments can jam the face, and delay that by over 100 K."}, {"member": "Rh(CH2CHCH2)(CO)2", "note": "Any metal from the precursor by itself grows at this compound face's rates, though it would soon cover the face, so such growth may be false. The precursor's carbon has no sink in the model's main runs, so any that stays shuts the face, and limits the growth by assumption. A lack of deposition by the precursor alone, or a window's upper end, is therefore no sign that it's stable. In the other limit, if its carbon can also become graphite with no barrier, which may be too easy, the precursor alone first goes on depositing at 300 °C in rev-vdW-DF2. Only bare C atoms and chains become graphite, so any other fragments can jam the face, and delay that by over 100 K.", "rev-vdW-DF2": 573.0, "r²SCAN+rVV10": 598.0, "optB88-vdW": 598.0, "RPBE": 498.0}, {"member": "Rh(CH2CHCH2)3", "note": "With shared crowding, 598 K. Any metal from the precursor by itself grows at this compound face's rates, though it would soon cover the face, so such growth may be false. As the precursor lands, a ligand already lets go of much of its hold on the metal, so its binding includes that, and its first barriers aren't those of the whole molecule. Whether a search finds such a form is partly chance, and can make similar precursors' binding differ by over 2 eV. The precursor's carbon has no sink in the model's main runs, so any that stays shuts the face, and limits the growth by assumption. A lack of deposition by the precursor alone, or a window's upper end, is therefore no sign that it's stable. In the other limit, if its carbon can also become graphite with no barrier, which may be too easy, the precursor alone first goes on depositing at 300 °C in rev-vdW-DF2. Only bare C atoms and chains become graphite, so any other fragments can jam the face, and delay that by over 100 K.", "rev-vdW-DF2": 573.0, "r²SCAN+rVV10": 623.0, "optB88-vdW": 623.0, "RPBE": 598.0}, {"member": "Rh(Me-amd)(CO)2", "note": "Any metal from the precursor by itself grows at this compound face's rates, though it would soon cover the face, so such growth may be false. As the precursor lands, a ligand already lets go of much of its hold on the metal, so its binding includes that, and its first barriers aren't those of the whole molecule. Whether a search finds such a form is partly chance, and can make similar precursors' binding differ by over 2 eV. The precursor's carbon has no sink in the model's main runs, so any that stays shuts the face, and limits the growth by assumption. A lack of deposition by the precursor alone, or a window's upper end, is therefore no sign that it's stable. In the other limit, if its carbon can also become graphite with no barrier, which may be too easy, the precursor alone first goes on depositing at 175 °C in rev-vdW-DF2. Only bare C atoms and chains become graphite, so any other fragments can jam the face, and delay that by over 100 K.", "r²SCAN+rVV10": 473.0, "optB88-vdW": 423.0, "RPBE": 473.0}, {"member": "Rh(acac)(CO)2", "note": "No temperature can be given in r²SCAN+rVV10. Any metal from the precursor by itself grows at this compound face's rates, though it would soon cover the face, so such growth may be false. As the precursor lands, a ligand already lets go of much of its hold on the metal, so its binding includes that, and its first barriers aren't those of the whole molecule. Whether a search finds such a form is partly chance, and can make similar precursors' binding differ by over 2 eV. The precursor's carbon has no sink in the model's main runs, so any that stays shuts the face, and limits the growth by assumption. A lack of deposition by the precursor alone, or a window's upper end, is therefore no sign that it's stable. In the other limit, if its carbon can also become graphite with no barrier, which may be too easy, the precursor alone first goes on depositing at 575 °C in rev-vdW-DF2. Only bare C atoms and chains become graphite, so any other fragments can jam the face, and delay that by over 100 K. Near or below the simulated amounts of O*, DFT's layers rebuild the face or react, so their saturation is unsure, and a real face may go on reacting.", "rev-vdW-DF2": 848.0, "optB88-vdW": 898.0, "RPBE": 823.0}, {"member": "Rh(acac)3", "note": "No temperature can be given in r²SCAN+rVV10 and RPBE. With shared crowding, 748 K. Any metal from the precursor by itself grows at this compound face's rates, though it would soon cover the face, so such growth may be false. The precursor's carbon has no sink in the model's main runs, so any that stays shuts the face, and limits the growth by assumption. A lack of deposition by the precursor alone, or a window's upper end, is therefore no sign that it's stable. In the other limit, if its carbon can also become graphite with no barrier, which may be too easy, the precursor alone first goes on depositing at 375 °C in rev-vdW-DF2. Only bare C atoms and chains become graphite, so any other fragments can jam the face, and delay that by over 100 K.", "rev-vdW-DF2": 673.0, "optB88-vdW": 923.0}, {"member": "RhCl3", "note": "Any metal from the precursor by itself grows at this compound face's rates, though it would soon cover the face, so such growth may be false. In rev-vdW-DF2, if it is as volatile as RhI3, RhCl3's dose is over 10,000 times its vapour pressure at 50 to 575 °C, so it would probably just condense there. The model doesn't let it, so any growth there may be false. Near or below the simulated amounts of Cl*, DFT's layers rebuild the face or react, so their saturation is unsure, and a real face may go on reacting.", "rev-vdW-DF2": 423.0, "r²SCAN+rVV10": 498.0, "optB88-vdW": 423.0, "RPBE": 348.0}, {"member": "RhCp(CO)2", "note": "No temperature can be given in rev-vdW-DF2, r²SCAN+rVV10, optB88-vdW and RPBE. The precursor's carbon has no sink in the model's main runs, so any that stays shuts the face, and limits the growth by assumption. A lack of deposition by the precursor alone, or a window's upper end, is therefore no sign that it's stable. In the other limit, if its carbon can also become graphite with no barrier, which may be too easy, the precursor alone first goes on depositing at 625 °C in rev-vdW-DF2. Only bare C atoms and chains become graphite, so any other fragments can jam the face, and delay that by over 100 K."}, {"member": "RhF6", "note": "None up to 923 K in rev-vdW-DF2, r²SCAN+rVV10, optB88-vdW and RPBE. Near or below the simulated amounts of F*, DFT's layers rebuild the face or react, so their saturation is unsure, and a real face may go on reacting."}, {"member": "RhH(PF3)4", "note": "None up to 923 K in RPBE. Any metal from the precursor by itself grows at this compound face's rates, though it would soon cover the face, so such growth may be false.", "rev-vdW-DF2": 848.0, "r²SCAN+rVV10": 848.0, "optB88-vdW": 773.0}, {"member": "[RhCl(CO)2]2", "note": "Any metal from the precursor by itself grows at this compound face's rates, though it would soon cover the face, so such growth may be false. The precursor's carbon has no sink in the model's main runs, so any that stays shuts the face, and limits the growth by assumption. A lack of deposition by the precursor alone, or a window's upper end, is therefore no sign that it's stable. Only bare C atoms and chains become graphite, so any other fragments can jam the face, and delay that by over 100 K. RhCl3 (which is assumed to be as volatile as RhI3) leaves as fast as its vapour pressure in the model allows at 550 to 625 °C in r²SCAN+rVV10. That rate is an upper bound, and the pressure can be several powers of ten off, so any etching, onset or end of growth there is unsure. Near or below the simulated amounts of Cl*, DFT's layers rebuild the face or react, so their saturation is unsure, and a real face may go on reacting.", "rev-vdW-DF2": 598.0, "r²SCAN+rVV10": 648.0, "optB88-vdW": 623.0, "RPBE": 648.0}, {"member": "[RhCl(PF3)2]2", "note": "Any metal from the precursor by itself grows at this compound face's rates, though it would soon cover the face, so such growth may be false. Near or below the simulated amounts of Cl*, DFT's layers rebuild the face or react, so their saturation is unsure, and a real face may go on reacting.", "rev-vdW-DF2": 648.0, "r²SCAN+rVV10": 723.0, "optB88-vdW": 673.0, "RPBE": 748.0}]}, {"quantity": "the lowest temperature at which one dose of the precursor by itself leaves a C atom a nm² in broken ligands, in K", "methods_and_checks": ["Our own mean-field simulations of thermal ALD on one face of the film, every 25 °C from 50 to 650 °C, with rate constants from plane-wave DFT: rev-vdW-DF2's structures and vibrations, and each functional's single points. Doses are 10 Pa of the precursor for 2 s and 100 Pa of each co-reactant for 10 s. optB88-vdW is close kin to rev-vdW-DF2, and RPBE has no dispersion, which can give a molecule a false barrier to landing. The model has only the film's own surface and buries free carbon only where a quantity says so, so it can miss the decomposition that ends a real window. It assumes that by-products never return, so that an uphill cycle can run, that a dose of Si or B limits itself, and that just one layer of a compound film can react in a cycle, and mixes freely. It also assumes that H and a co-reactant's own species don't crowd the precursor's, though in DFT's layers they do. Many windows rest on that, so a note gives rev-vdW-DF2's value with shared crowding where it differs. Each cycle has its own list of steps, whose choice can change a carbon-bearing precursor's growth hundreds of times, and decide whether there is any. A full layer can jam, since a step's products need their whole size in it, which can give a false lack of growth. Growth can be very sensitive to those sizes: making one residue 7% smaller cut one cycle's a hundredfold, and giving fragments that differ only in H their own sizes, in place of one, moved some onsets by over 200 K, in several functionals alike. Growth counts as the film's where it's near its composition, the precursor doesn't go on depositing with its residues, and no one foreign solid stays favoured, with over one atom a nm² of its foreign elements on the face, through all the doses (in unlimited growth, the precursor's) of the last cycle, or of most of the last ones where they swing. One usually is after some dose, so a real film may be impure. Growth doesn't count as self-limited where a longer dose of the precursor, or of a co-reactant with Al or Zn, was found to raise the deposit steeply, to several layers. All four functionals put every checked deposition from a halide, a carbonyl or RuO4 too far uphill, by about half of its enthalpy's mean size, so a lack of growth, or etching, may be false even where they agree. This model missed our pass mark against published processes (70% of each outcome right, and temperatures within 50 K, better than guessing their median and 75% in order). So did an earlier version, whose cases guided its changes. It ran at its own doses, on flat faces, and is fitted to no case, but wasn't built blind to any. Growth counted, self-limited or not, at any temperature that the paper tried, unless one foreign solid stayed favoured. The figures are rev-vdW-DF2's. Its new cases are too few for a pass. Of 6 processes that grew the metal, it grew it in 3, but all of those are just old cases with one more dose. In 6 that grew an oxide or a nitride, it grew no metal, but nothing else either. For 7 precursors, its temperatures of decomposition were a mean 219 K from the published ones (42% of the absolute temperature; +162 K with its sign), or 120 K (23%; +40 K) if their carbon can become graphite, against 85 K for guessing their median. Many of the published ones are only upper bounds, and one is disputed. On the old cases, which are no test of the changes, it grew the metal in 19 of the 24 that did (RPBE in 4, and rev-vdW-DF2 in 2 if every adsorbate crowds every other), and wrongly in 3 of the 11 that didn't. It was off by 78 K (16%; +58 K) in 18 lowest reported temperatures of growth, against 47 K for guessing, and by 267 K (50%; +255 K) in 8 of decomposition, or 126 K (24%; +37 K) with graphite, against 86 K. Temperatures outside 50 to 650 °C count as those ends, and without graphite 9 of the 15 precursors didn't decompose below 650 °C. Most of the processes that grew the metal burn the ligands of Ru, Rh or Ir, and none confirms the model's growth from a chloride, or of a silicide or an aluminide. The model also missed our pass mark on published processes for Co, Cu, Ni, Pt, W and four nitrides, with no silicide or aluminide among them. They were listed beforehand, but the model was then changed after runs on closely related cycles, and a few weren't calculated. In rev-vdW-DF2 it grew the metal in 13 of 15 that did (7 if every adsorbate crowds every other, and 4 in RPBE), though two of those were only a Cu precursor's own decomposition. The count stayed at 13 until more of nitrogen's steps were added, which made it 14, but that came after these results had been seen, so the gain is no test. It grew the metal in just 2 of 12 more that had been set aside as poorer tests. It grew a conducting nitride in 2 of 10 that did, and only from 450 °C. Of 28 that gave an oxide, another nitride or nothing, it wrongly grew the conductor in 11 (4 with that crowding), and nothing in 14. With O₂ or O₃ as the only co-reactant, all 12 processes of Co, Cu, Ni and W really gave oxides, but it gave the metal in 7. It was off by a mean 122 K (23% of the absolute temperature; +89 K with its sign) in 11 lowest reported temperatures of growth, most of all on the nitrides, against 79 K for guessing their median. In 11 temperatures of decomposition, many only bounds and none on Cu or Ni, it was off by 264 K (51%; +264 K), or 135 K (26%; +84 K) with graphite, against 66 K. Those figures count as 650 °C the 2 that didn't grow below that, and the 7 that didn't decompose (1 with graphite)."], "members": [{"member": "Rh(C2H4)2Cp", "note": "None up to 923 K in RPBE. Perhaps lower in rev-vdW-DF2 and r²SCAN+rVV10. The precursor's carbon has no sink in the model's main runs, so any that stays shuts the face, and limits the growth by assumption. A lack of deposition by the precursor alone, or a window's upper end, is therefore no sign that it's stable. In the other limit, if its carbon can also become graphite with no barrier, which may be too easy, the precursor alone first goes on depositing at 600 °C in rev-vdW-DF2. Only bare C atoms and chains become graphite, so any other fragments can jam the face, and delay that by over 100 K.", "rev-vdW-DF2": 323.0, "r²SCAN+rVV10": 323.0, "optB88-vdW": 573.0}, {"member": "Rh(CH2CHCH2)(CO)2", "note": "Perhaps lower in optB88-vdW. With shared crowding, 498 K. Any metal from the precursor by itself grows at this compound face's rates, though it would soon cover the face, so such growth may be false. The precursor's carbon has no sink in the model's main runs, so any that stays shuts the face, and limits the growth by assumption. A lack of deposition by the precursor alone, or a window's upper end, is therefore no sign that it's stable. In the other limit, if its carbon can also become graphite with no barrier, which may be too easy, the precursor alone first goes on depositing at 300 °C in rev-vdW-DF2. Only bare C atoms and chains become graphite, so any other fragments can jam the face, and delay that by over 100 K.", "rev-vdW-DF2": 348.0, "optB88-vdW": 323.0}, {"member": "Rh(CH2CHCH2)3", "note": "Perhaps lower in rev-vdW-DF2, r²SCAN+rVV10 and optB88-vdW. Any metal from the precursor by itself grows at this compound face's rates, though it would soon cover the face, so such growth may be false. As the precursor lands, a ligand already lets go of much of its hold on the metal, so its binding includes that, and its first barriers aren't those of the whole molecule. Whether a search finds such a form is partly chance, and can make similar precursors' binding differ by over 2 eV. The precursor's carbon has no sink in the model's main runs, so any that stays shuts the face, and limits the growth by assumption. A lack of deposition by the precursor alone, or a window's upper end, is therefore no sign that it's stable. In the other limit, if its carbon can also become graphite with no barrier, which may be too easy, the precursor alone first goes on depositing at 300 °C in rev-vdW-DF2. Only bare C atoms and chains become graphite, so any other fragments can jam the face, and delay that by over 100 K.", "rev-vdW-DF2": 323.0, "r²SCAN+rVV10": 323.0, "optB88-vdW": 323.0, "RPBE": 398.0}, {"member": "Rh(Me-amd)(CO)2", "note": "Perhaps lower in rev-vdW-DF2, r²SCAN+rVV10, optB88-vdW and RPBE. With shared crowding, 423 K. Any metal from the precursor by itself grows at this compound face's rates, though it would soon cover the face, so such growth may be false. As the precursor lands, a ligand already lets go of much of its hold on the metal, so its binding includes that, and its first barriers aren't those of the whole molecule. Whether a search finds such a form is partly chance, and can make similar precursors' binding differ by over 2 eV. The precursor's carbon has no sink in the model's main runs, so any that stays shuts the face, and limits the growth by assumption. A lack of deposition by the precursor alone, or a window's upper end, is therefore no sign that it's stable. In the other limit, if its carbon can also become graphite with no barrier, which may be too easy, the precursor alone first goes on depositing at 175 °C in rev-vdW-DF2. Only bare C atoms and chains become graphite, so any other fragments can jam the face, and delay that by over 100 K.", "rev-vdW-DF2": 323.0, "r²SCAN+rVV10": 323.0, "optB88-vdW": 323.0, "RPBE": 323.0}, {"member": "Rh(acac)(CO)2", "note": "Perhaps lower in rev-vdW-DF2, r²SCAN+rVV10, optB88-vdW and RPBE. Any metal from the precursor by itself grows at this compound face's rates, though it would soon cover the face, so such growth may be false. As the precursor lands, a ligand already lets go of much of its hold on the metal, so its binding includes that, and its first barriers aren't those of the whole molecule. Whether a search finds such a form is partly chance, and can make similar precursors' binding differ by over 2 eV. The precursor's carbon has no sink in the model's main runs, so any that stays shuts the face, and limits the growth by assumption. A lack of deposition by the precursor alone, or a window's upper end, is therefore no sign that it's stable. In the other limit, if its carbon can also become graphite with no barrier, which may be too easy, the precursor alone first goes on depositing at 575 °C in rev-vdW-DF2. Only bare C atoms and chains become graphite, so any other fragments can jam the face, and delay that by over 100 K. Near or below the simulated amounts of O*, DFT's layers rebuild the face or react, so their saturation is unsure, and a real face may go on reacting.", "rev-vdW-DF2": 323.0, "r²SCAN+rVV10": 323.0, "optB88-vdW": 323.0, "RPBE": 323.0}, {"member": "Rh(acac)3", "note": "None up to 923 K in RPBE. Perhaps lower in rev-vdW-DF2, r²SCAN+rVV10 and optB88-vdW. Any metal from the precursor by itself grows at this compound face's rates, though it would soon cover the face, so such growth may be false. The precursor's carbon has no sink in the model's main runs, so any that stays shuts the face, and limits the growth by assumption. A lack of deposition by the precursor alone, or a window's upper end, is therefore no sign that it's stable. In the other limit, if its carbon can also become graphite with no barrier, which may be too easy, the precursor alone first goes on depositing at 375 °C in rev-vdW-DF2. Only bare C atoms and chains become graphite, so any other fragments can jam the face, and delay that by over 100 K.", "rev-vdW-DF2": 323.0, "r²SCAN+rVV10": 323.0, "optB88-vdW": 323.0}, {"member": "RhCp(CO)2", "note": "Perhaps lower in rev-vdW-DF2, r²SCAN+rVV10 and optB88-vdW. With shared crowding, 548 K. The precursor's carbon has no sink in the model's main runs, so any that stays shuts the face, and limits the growth by assumption. A lack of deposition by the precursor alone, or a window's upper end, is therefore no sign that it's stable. In the other limit, if its carbon can also become graphite with no barrier, which may be too easy, the precursor alone first goes on depositing at 625 °C in rev-vdW-DF2. Only bare C atoms and chains become graphite, so any other fragments can jam the face, and delay that by over 100 K.", "rev-vdW-DF2": 323.0, "r²SCAN+rVV10": 323.0, "optB88-vdW": 323.0, "RPBE": 748.0}, {"member": "[RhCl(CO)2]2", "note": "None up to 923 K in rev-vdW-DF2, r²SCAN+rVV10, optB88-vdW and RPBE. Any metal from the precursor by itself grows at this compound face's rates, though it would soon cover the face, so such growth may be false. The precursor's carbon has no sink in the model's main runs, so any that stays shuts the face, and limits the growth by assumption. A lack of deposition by the precursor alone, or a window's upper end, is therefore no sign that it's stable. Only bare C atoms and chains become graphite, so any other fragments can jam the face, and delay that by over 100 K. RhCl3 (which is assumed to be as volatile as RhI3) leaves as fast as its vapour pressure in the model allows at 550 to 625 °C in r²SCAN+rVV10. That rate is an upper bound, and the pressure can be several powers of ten off, so any etching, onset or end of growth there is unsure. Near or below the simulated amounts of Cl*, DFT's layers rebuild the face or react, so their saturation is unsure, and a real face may go on reacting."}]}, {"quantity": "the lowest temperature at which the precursor by itself goes on depositing if its carbon can also become graphite with no barrier, in K", "methods_and_checks": ["Our own mean-field simulations of thermal ALD on one face of the film, every 25 °C from 50 to 650 °C, with rate constants from plane-wave DFT: rev-vdW-DF2's structures and vibrations, and each functional's single points. Doses are 10 Pa of the precursor for 2 s and 100 Pa of each co-reactant for 10 s. optB88-vdW is close kin to rev-vdW-DF2, and RPBE has no dispersion, which can give a molecule a false barrier to landing. The model has only the film's own surface and buries free carbon only where a quantity says so, so it can miss the decomposition that ends a real window. It assumes that by-products never return, so that an uphill cycle can run, that a dose of Si or B limits itself, and that just one layer of a compound film can react in a cycle, and mixes freely. It also assumes that H and a co-reactant's own species don't crowd the precursor's, though in DFT's layers they do. Many windows rest on that, so a note gives rev-vdW-DF2's value with shared crowding where it differs. Each cycle has its own list of steps, whose choice can change a carbon-bearing precursor's growth hundreds of times, and decide whether there is any. A full layer can jam, since a step's products need their whole size in it, which can give a false lack of growth. Growth can be very sensitive to those sizes: making one residue 7% smaller cut one cycle's a hundredfold, and giving fragments that differ only in H their own sizes, in place of one, moved some onsets by over 200 K, in several functionals alike. Growth counts as the film's where it's near its composition, the precursor doesn't go on depositing with its residues, and no one foreign solid stays favoured, with over one atom a nm² of its foreign elements on the face, through all the doses (in unlimited growth, the precursor's) of the last cycle, or of most of the last ones where they swing. One usually is after some dose, so a real film may be impure. Growth doesn't count as self-limited where a longer dose of the precursor, or of a co-reactant with Al or Zn, was found to raise the deposit steeply, to several layers. All four functionals put every checked deposition from a halide, a carbonyl or RuO4 too far uphill, by about half of its enthalpy's mean size, so a lack of growth, or etching, may be false even where they agree. This model missed our pass mark against published processes (70% of each outcome right, and temperatures within 50 K, better than guessing their median and 75% in order). So did an earlier version, whose cases guided its changes. It ran at its own doses, on flat faces, and is fitted to no case, but wasn't built blind to any. Growth counted, self-limited or not, at any temperature that the paper tried, unless one foreign solid stayed favoured. The figures are rev-vdW-DF2's. Its new cases are too few for a pass. Of 6 processes that grew the metal, it grew it in 3, but all of those are just old cases with one more dose. In 6 that grew an oxide or a nitride, it grew no metal, but nothing else either. For 7 precursors, its temperatures of decomposition were a mean 219 K from the published ones (42% of the absolute temperature; +162 K with its sign), or 120 K (23%; +40 K) if their carbon can become graphite, against 85 K for guessing their median. Many of the published ones are only upper bounds, and one is disputed. On the old cases, which are no test of the changes, it grew the metal in 19 of the 24 that did (RPBE in 4, and rev-vdW-DF2 in 2 if every adsorbate crowds every other), and wrongly in 3 of the 11 that didn't. It was off by 78 K (16%; +58 K) in 18 lowest reported temperatures of growth, against 47 K for guessing, and by 267 K (50%; +255 K) in 8 of decomposition, or 126 K (24%; +37 K) with graphite, against 86 K. Temperatures outside 50 to 650 °C count as those ends, and without graphite 9 of the 15 precursors didn't decompose below 650 °C. Most of the processes that grew the metal burn the ligands of Ru, Rh or Ir, and none confirms the model's growth from a chloride, or of a silicide or an aluminide. The model also missed our pass mark on published processes for Co, Cu, Ni, Pt, W and four nitrides, with no silicide or aluminide among them. They were listed beforehand, but the model was then changed after runs on closely related cycles, and a few weren't calculated. In rev-vdW-DF2 it grew the metal in 13 of 15 that did (7 if every adsorbate crowds every other, and 4 in RPBE), though two of those were only a Cu precursor's own decomposition. The count stayed at 13 until more of nitrogen's steps were added, which made it 14, but that came after these results had been seen, so the gain is no test. It grew the metal in just 2 of 12 more that had been set aside as poorer tests. It grew a conducting nitride in 2 of 10 that did, and only from 450 °C. Of 28 that gave an oxide, another nitride or nothing, it wrongly grew the conductor in 11 (4 with that crowding), and nothing in 14. With O₂ or O₃ as the only co-reactant, all 12 processes of Co, Cu, Ni and W really gave oxides, but it gave the metal in 7. It was off by a mean 122 K (23% of the absolute temperature; +89 K with its sign) in 11 lowest reported temperatures of growth, most of all on the nitrides, against 79 K for guessing their median. In 11 temperatures of decomposition, many only bounds and none on Cu or Ni, it was off by 264 K (51%; +264 K), or 135 K (26%; +84 K) with graphite, against 66 K. Those figures count as 650 °C the 2 that didn't grow below that, and the 7 that didn't decompose (1 with graphite)."], "members": [{"member": "Rh(C2H4)2Cp", "note": "No temperature can be given in RPBE. The precursor's carbon has no sink in the model's main runs, so any that stays shuts the face, and limits the growth by assumption. A lack of deposition by the precursor alone, or a window's upper end, is therefore no sign that it's stable. In the other limit, if its carbon can also become graphite with no barrier, which may be too easy, the precursor alone first goes on depositing at 600 °C in rev-vdW-DF2. Only bare C atoms and chains become graphite, so any other fragments can jam the face, and delay that by over 100 K.", "rev-vdW-DF2": 873.0, "r²SCAN+rVV10": 923.0, "optB88-vdW": 873.0}, {"member": "Rh(CH2CHCH2)(CO)2", "note": "Any metal from the precursor by itself grows at this compound face's rates, though it would soon cover the face, so such growth may be false. The precursor's carbon has no sink in the model's main runs, so any that stays shuts the face, and limits the growth by assumption. A lack of deposition by the precursor alone, or a window's upper end, is therefore no sign that it's stable. In the other limit, if its carbon can also become graphite with no barrier, which may be too easy, the precursor alone first goes on depositing at 300 °C in rev-vdW-DF2. Only bare C atoms and chains become graphite, so any other fragments can jam the face, and delay that by over 100 K.", "rev-vdW-DF2": 573.0, "r²SCAN+rVV10": 598.0, "optB88-vdW": 598.0, "RPBE": 498.0}, {"member": "Rh(CH2CHCH2)3", "note": "With shared crowding, 598 K. Any metal from the precursor by itself grows at this compound face's rates, though it would soon cover the face, so such growth may be false. As the precursor lands, a ligand already lets go of much of its hold on the metal, so its binding includes that, and its first barriers aren't those of the whole molecule. Whether a search finds such a form is partly chance, and can make similar precursors' binding differ by over 2 eV. The precursor's carbon has no sink in the model's main runs, so any that stays shuts the face, and limits the growth by assumption. A lack of deposition by the precursor alone, or a window's upper end, is therefore no sign that it's stable. In the other limit, if its carbon can also become graphite with no barrier, which may be too easy, the precursor alone first goes on depositing at 300 °C in rev-vdW-DF2. Only bare C atoms and chains become graphite, so any other fragments can jam the face, and delay that by over 100 K.", "rev-vdW-DF2": 573.0, "r²SCAN+rVV10": 623.0, "optB88-vdW": 598.0, "RPBE": 573.0}, {"member": "Rh(Me-amd)(CO)2", "note": "Any metal from the precursor by itself grows at this compound face's rates, though it would soon cover the face, so such growth may be false. As the precursor lands, a ligand already lets go of much of its hold on the metal, so its binding includes that, and its first barriers aren't those of the whole molecule. Whether a search finds such a form is partly chance, and can make similar precursors' binding differ by over 2 eV. The precursor's carbon has no sink in the model's main runs, so any that stays shuts the face, and limits the growth by assumption. A lack of deposition by the precursor alone, or a window's upper end, is therefore no sign that it's stable. In the other limit, if its carbon can also become graphite with no barrier, which may be too easy, the precursor alone first goes on depositing at 175 °C in rev-vdW-DF2. Only bare C atoms and chains become graphite, so any other fragments can jam the face, and delay that by over 100 K.", "r²SCAN+rVV10": 473.0, "optB88-vdW": 423.0, "RPBE": 473.0}, {"member": "Rh(acac)(CO)2", "note": "No temperature can be given in r²SCAN+rVV10 and optB88-vdW. With shared crowding, 748 K. Any metal from the precursor by itself grows at this compound face's rates, though it would soon cover the face, so such growth may be false. As the precursor lands, a ligand already lets go of much of its hold on the metal, so its binding includes that, and its first barriers aren't those of the whole molecule. Whether a search finds such a form is partly chance, and can make similar precursors' binding differ by over 2 eV. The precursor's carbon has no sink in the model's main runs, so any that stays shuts the face, and limits the growth by assumption. A lack of deposition by the precursor alone, or a window's upper end, is therefore no sign that it's stable. In the other limit, if its carbon can also become graphite with no barrier, which may be too easy, the precursor alone first goes on depositing at 575 °C in rev-vdW-DF2. Only bare C atoms and chains become graphite, so any other fragments can jam the face, and delay that by over 100 K. Near or below the simulated amounts of O*, DFT's layers rebuild the face or react, so their saturation is unsure, and a real face may go on reacting.", "rev-vdW-DF2": 848.0, "RPBE": 773.0}, {"member": "Rh(acac)3", "note": "No temperature can be given in RPBE. Any metal from the precursor by itself grows at this compound face's rates, though it would soon cover the face, so such growth may be false. The precursor's carbon has no sink in the model's main runs, so any that stays shuts the face, and limits the growth by assumption. A lack of deposition by the precursor alone, or a window's upper end, is therefore no sign that it's stable. In the other limit, if its carbon can also become graphite with no barrier, which may be too easy, the precursor alone first goes on depositing at 375 °C in rev-vdW-DF2. Only bare C atoms and chains become graphite, so any other fragments can jam the face, and delay that by over 100 K.", "rev-vdW-DF2": 648.0, "r²SCAN+rVV10": 923.0, "optB88-vdW": 923.0}, {"member": "RhCp(CO)2", "note": "The precursor's carbon has no sink in the model's main runs, so any that stays shuts the face, and limits the growth by assumption. A lack of deposition by the precursor alone, or a window's upper end, is therefore no sign that it's stable. In the other limit, if its carbon can also become graphite with no barrier, which may be too easy, the precursor alone first goes on depositing at 625 °C in rev-vdW-DF2. Only bare C atoms and chains become graphite, so any other fragments can jam the face, and delay that by over 100 K.", "rev-vdW-DF2": 898.0, "r²SCAN+rVV10": 923.0, "optB88-vdW": 873.0, "RPBE": 898.0}, {"member": "[RhCl(CO)2]2", "note": "Any metal from the precursor by itself grows at this compound face's rates, though it would soon cover the face, so such growth may be false. The precursor's carbon has no sink in the model's main runs, so any that stays shuts the face, and limits the growth by assumption. A lack of deposition by the precursor alone, or a window's upper end, is therefore no sign that it's stable. Only bare C atoms and chains become graphite, so any other fragments can jam the face, and delay that by over 100 K. RhCl3 (which is assumed to be as volatile as RhI3) leaves as fast as its vapour pressure in the model allows at 550 to 625 °C in r²SCAN+rVV10. That rate is an upper bound, and the pressure can be several powers of ten off, so any etching, onset or end of growth there is unsure. Near or below the simulated amounts of Cl*, DFT's layers rebuild the face or react, so their saturation is unsure, and a real face may go on reacting.", "rev-vdW-DF2": 598.0, "r²SCAN+rVV10": 648.0, "optB88-vdW": 623.0, "RPBE": 648.0}]}, {"quantity": "the width of the film's window of self-limited growth up to 400 °C, in K (25 for each temperature in it)"}]}